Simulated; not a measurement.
{"series": "Paramagnetic pairs with a vacancy of C in 4H-SiC, at the charge 0", "what_changes": "its partner (a small v is a vacancy)", "about": "These values are gathered from the members' own records, and the series may have further members that aren't given here. A pair of members is compared in the methods that have both. The methods disagree on it if two put it in opposite orders, each by more than any stated margin, and it's otherwise too close to tell if one is within that margin. Signs are counted likewise. A percentage is null where the mean size is within the margin. Agreement between methods doesn't show that they're right.", "quantities": [{"quantity": "the principal hyperfine coupling of ¹³C, for the shell and along the axis where it's largest in HSE06, in MHz", "methods_and_checks": ["These are calculated by DFT in VASP, in HSE06, a dielectric-dependent PBE0, r²SCAN and PBEsol, all at HSE06's static structure, with no spin–orbit coupling. Even in the hybrids, a small isotropic part can be off by tens of per cent or more for that reason, as each record's tests on radicals show. Each cell has one k-point. For the same spin density a coupling goes as 1/S. Against measured couplings, HSE06's median error in size was 7% for nuclei other than transition-metal guests' own, which passed our check, and 39% for those, which missed it: d³ and d⁵ ions were too small, and the d⁷ and d⁸ ions of Co, Ni and Cu too large."], "members": [{"member": "Al_Si, S = 1/2", "note": "on the hexagonal site of C and the quasi-cubic site of Si", "HSE06": 28.9, "DD-PBE0": 27.1, "r²SCAN": 34.3, "PBEsol": 21.9}, {"member": "As_Si, S = 1/2", "note": "on the hexagonal site of Si and the quasi-cubic site of C", "HSE06": 40.8, "DD-PBE0": 39.9, "r²SCAN": 44.8, "PBEsol": 37.7}, {"member": "B_C, S = 1/2", "note": "on the quasi-cubic site of C and the quasi-cubic site of C. In PBEsol this coupling differs between the one k-point and a mesh by 11% of the larger.", "HSE06": 32.9, "DD-PBE0": 32.3, "r²SCAN": 36.7, "PBEsol": 31.0}, {"member": "B_Si, S = 1/2", "note": "on the hexagonal site of C and the quasi-cubic site of Si", "HSE06": 31.7, "DD-PBE0": 30.7, "r²SCAN": 35.0, "PBEsol": 27.5}, {"member": "F_C, S = 1/2", "note": "on the quasi-cubic site of C and the quasi-cubic site of C. In PBEsol this coupling differs between the one k-point and a mesh by 25% of the larger.", "HSE06": 26.3, "DD-PBE0": 27.2, "r²SCAN": 27.2, "PBEsol": 29.8}, {"member": "Ga_Si, S = 1/2", "note": "on the hexagonal site of Si and the quasi-cubic site of C", "HSE06": 34.0, "DD-PBE0": 32.9, "r²SCAN": 37.3, "PBEsol": 29.8}, {"member": "H_i, S = 1/2", "note": "on the quasi-cubic site of C", "HSE06": 39.3, "DD-PBE0": 37.7, "r²SCAN": 43.6, "PBEsol": 33.3}, {"member": "N_C, S = 1/2", "note": "on the hexagonal site of C and the quasi-cubic site of C", "HSE06": 44.7, "DD-PBE0": 43.3, "r²SCAN": 47.9, "PBEsol": 40.5}, {"member": "P_C, S = 1/2", "note": "on the hexagonal site of C and the quasi-cubic site of C; never the lowest charge. In PBEsol this coupling differs between the one k-point and a mesh by 16% of the larger.", "HSE06": 48.6, "DD-PBE0": 46.3, "r²SCAN": 56.7, "PBEsol": 40.8}, {"member": "P_Si, S = 1/2", "note": "on the quasi-cubic site of C and the quasi-cubic site of Si", "HSE06": 42.9, "DD-PBE0": 42.1, "r²SCAN": 47.1, "PBEsol": 40.4}, {"member": "Sc_Si, S = 1/2", "note": "on the hexagonal site of C and the quasi-cubic site of Si", "HSE06": 50.4, "DD-PBE0": 47.5, "r²SCAN": 55.8, "PBEsol": 40.2}, {"member": "V_Si, S = 1/2", "note": "on the hexagonal site of C and the hexagonal site of Si", "HSE06": -25.1, "DD-PBE0": -20.6, "r²SCAN": -18.2, "PBEsol": -13.9}, {"member": "v_Si, S = 1", "note": "on the hexagonal site of Si and the quasi-cubic site of C; another state is close", "HSE06": 114.0, "DD-PBE0": 108.0, "r²SCAN": 131.0, "PBEsol": 95.0}], "agreement": {"margin": 1.0, "all methods": {"on_each_member's_sign": {"agree": 13, "disagree": 0}, "on_each_pair's_order": {"agree": 67, "disagree": 3, "too_close_to_tell": 8}}, "DD-PBE0 against HSE06": {"on_each_member's_sign": {"agree": 13, "disagree": 0}, "on_each_pair's_order": {"agree": 76, "disagree": 0, "too_close_to_tell": 2}, "mean_difference": -1.15, "mean_absolute_difference_as_percent_of_the_mean_size": 4.6, "mean_absolute_difference_in_changes_between_members_as_percent_of_their_mean_size": 8.5}, "r²SCAN against HSE06": {"on_each_member's_sign": {"agree": 13, "disagree": 0}, "on_each_pair's_order": {"agree": 74, "disagree": 0, "too_close_to_tell": 4}, "mean_difference": 5.37, "mean_absolute_difference_as_percent_of_the_mean_size": 12.5, "mean_absolute_difference_in_changes_between_members_as_percent_of_their_mean_size": 13.2}, "PBEsol against HSE06": {"on_each_member's_sign": {"agree": 13, "disagree": 0}, "on_each_pair's_order": {"agree": 68, "disagree": 3, "too_close_to_tell": 7}, "mean_difference": -4.26, "mean_absolute_difference_as_percent_of_the_mean_size": 15.2, "mean_absolute_difference_in_changes_between_members_as_percent_of_their_mean_size": 26.6}}}, {"quantity": "the principal hyperfine coupling of ²⁹Si, for the shell and along the axis where it's largest in HSE06, in MHz", "methods_and_checks": ["These are calculated by DFT in VASP, in HSE06, a dielectric-dependent PBE0, r²SCAN and PBEsol, all at HSE06's static structure, with no spin–orbit coupling. Even in the hybrids, a small isotropic part can be off by tens of per cent or more for that reason, as each record's tests on radicals show. Each cell has one k-point. For the same spin density a coupling goes as 1/S. Against measured couplings, HSE06's median error in size was 7% for nuclei other than transition-metal guests' own, which passed our check, and 39% for those, which missed it: d³ and d⁵ ions were too small, and the d⁷ and d⁸ ions of Co, Ni and Cu too large."], "members": [{"member": "Al_Si, S = 1/2", "note": "on the hexagonal site of C and the quasi-cubic site of Si", "HSE06": -444.0, "DD-PBE0": -420.0, "r²SCAN": -481.0, "PBEsol": -366.0}, {"member": "As_Si, S = 1/2", "note": "on the hexagonal site of Si and the quasi-cubic site of C", "HSE06": -522.0, "DD-PBE0": -498.0, "r²SCAN": -555.0, "PBEsol": -445.0}, {"member": "B_C, S = 1/2", "note": "on the quasi-cubic site of C and the quasi-cubic site of C. In PBEsol this coupling differs between the one k-point and a mesh by 17% of the larger.", "HSE06": -225.0, "DD-PBE0": -221.0, "r²SCAN": -254.0, "PBEsol": -218.0}, {"member": "B_Si, S = 1/2", "note": "on the hexagonal site of C and the quasi-cubic site of Si", "HSE06": -500.0, "DD-PBE0": -472.0, "r²SCAN": -540.0, "PBEsol": -401.0}, {"member": "F_C, S = 1/2", "note": "on the quasi-cubic site of C and the quasi-cubic site of C", "HSE06": -434.0, "DD-PBE0": -406.0, "r²SCAN": -491.0, "PBEsol": -345.0}, {"member": "Ga_Si, S = 1/2", "note": "on the hexagonal site of Si and the quasi-cubic site of C", "HSE06": -489.0, "DD-PBE0": -470.0, "r²SCAN": -525.0, "PBEsol": -426.0}, {"member": "H_i, S = 1/2", "note": "on the quasi-cubic site of C", "HSE06": -458.0, "DD-PBE0": -436.0, "r²SCAN": -474.0, "PBEsol": -388.0}, {"member": "N_C, S = 1/2", "note": "on the hexagonal site of C and the quasi-cubic site of C", "HSE06": -279.0, "DD-PBE0": -266.0, "r²SCAN": -294.0, "PBEsol": -243.0}, {"member": "P_C, S = 1/2", "note": "on the hexagonal site of C and the quasi-cubic site of C; never the lowest charge", "HSE06": -326.0, "DD-PBE0": -309.0, "r²SCAN": -343.0, "PBEsol": -277.0}, {"member": "P_Si, S = 1/2", "note": "on the quasi-cubic site of C and the quasi-cubic site of Si", "HSE06": -546.0, "DD-PBE0": -519.0, "r²SCAN": -577.0, "PBEsol": -459.0}, {"member": "Sc_Si, S = 1/2", "note": "on the hexagonal site of C and the quasi-cubic site of Si", "HSE06": -302.0, "DD-PBE0": -284.0, "r²SCAN": -332.0, "PBEsol": -248.0}, {"member": "V_Si, S = 1/2", "note": "on the hexagonal site of C and the hexagonal site of Si", "HSE06": 278.0, "DD-PBE0": 205.0, "r²SCAN": 220.0, "PBEsol": 87.4}, {"member": "v_Si, S = 1", "note": "on the hexagonal site of Si and the quasi-cubic site of C; another state is close", "HSE06": 13.0, "DD-PBE0": 11.7, "r²SCAN": 12.6, "PBEsol": 9.66}], "agreement": {"margin": 1.0, "all methods": {"on_each_member's_sign": {"agree": 13, "disagree": 0}, "on_each_pair's_order": {"agree": 74, "disagree": 4}}, "DD-PBE0 against HSE06": {"on_each_member's_sign": {"agree": 13, "disagree": 0}, "on_each_pair's_order": {"agree": 78, "disagree": 0}, "mean_difference": 11.5, "mean_absolute_difference_as_percent_of_the_mean_size": 6.2, "mean_absolute_difference_in_changes_between_members_as_percent_of_their_mean_size": 9.2}, "r²SCAN against HSE06": {"on_each_member's_sign": {"agree": 13, "disagree": 0}, "on_each_pair's_order": {"agree": 75, "disagree": 3}, "mean_difference": -30.7, "mean_absolute_difference_as_percent_of_the_mean_size": 8.3, "mean_absolute_difference_in_changes_between_members_as_percent_of_their_mean_size": 7.5}, "PBEsol against HSE06": {"on_each_member's_sign": {"agree": 13, "disagree": 0}, "on_each_pair's_order": {"agree": 77, "disagree": 1}, "mean_difference": 39.6, "mean_absolute_difference_as_percent_of_the_mean_size": 18.7, "mean_absolute_difference_in_changes_between_members_as_percent_of_their_mean_size": 27.8}}}]}